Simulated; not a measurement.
{"property": "nucleation of a metal on a surface: a small cluster, flat against heaped", "metal": "Nb", "atoms": 5, "substrate": "Cu(100)", "series": ["Nb clusters on Cu(100), by the number of atoms", "Clusters of 5 atoms on Cu(100), by the metal", "Clusters of 5 Nb atoms, by the substrate"], "slab": "The slab was cut from the bulk crystal, and its lowest 32 atoms are held. Its cell has 80 atoms.", "method": "Plane-wave PAW DFT, with a dipole correction, a 3×3 k-mesh and 0.15 eV of Gaussian smearing, from which the energies are extrapolated to none. r²SCAN+rVV10 (cutoff 450 eV) chose the structures. RPBE (420 eV) and PBEsol (420 eV) relaxed those again wherever they give a value, with no wider search. Each of these has its own lattice constant. In the DFT code each final energy had a search for lower electronic states with collinear spins, which doesn't try every magnetic order. There is no spin–orbit, zero-point or thermal term, and no vibrations were calculated. The free atom is in each method's lowest state, which needn't be the real atom's.", "search": "The learned potentials PET-MAD-S v1.6.0 and PET-OMat-S v1.0.0 (with D3) relaxed 200 random, grown and altered starts, and any that split or came within 4.3 Å of its periodic image was dropped. r²SCAN+rVV10 at 450 eV on a 2×2 k-mesh shifted off Γ began to relax 7 of their low structures, and went on with 3, of which 2 had the full settings. A potential also chose some of the relaxations' steps, but every structure here ends on DFT's own forces (at most 0.06 eV/Å, or 0.08 in the other relaxed methods).", "definitions": "A cluster is heaped if an atom sits on top of others, or stands over 1.2 Å above one and clearly further from the slab, so an upright one counts. Any other is called flat, and can be tilted, puckered or even three-dimensional. Either may be a saddle. One under which a bond of the slab has parted counts apart, as reacted. Reactions, alloying and defects weren't searched for. But for their difference, the energies are of the lower of flat and heaped, and a positive binding is a gain.", "known_errors": "This method missed our own marks against measurements. In r²SCAN+rVV10, dimers' binding on metals had a median error of 47% (0.09 eV; always guessing the measured median gives 34%), too strong in 6 of 14, with the right sign in 10 of 11 changes over 0.1 eV. Lone atoms' binding, nearly all on metals, had a median error of 26% (0.53 eV; always guessing the measured median gives 15%), too strong in 21 of 26, with the right sign in 48 of 62 changes over 0.1 eV. Whether the flat cluster of six is the lower gave the observed wetting in 50 of 59 pairs, and wrongly said 'wets' in 9 and 'does not wet' in 0, while guessing that metals alone are wetted gets 50. No nitride, silica or passivated face was among these. A search of twice the effort from another seed, on 25 random pairs of this sort, ended over 0.1 eV lower for 8 of 129 structures and as much higher for 1 (by at most 1.2 eV, or 11% of that one's binding against free atoms). It found 6 forms that the first hadn't, and missed 3. With a denser mesh (and a metal one layer thicker) or a wider sheet, the binding per atom of 12 clusters of four against free atoms moved by at most 0.09 eV (2%). Heaped less flat moved by at most 0.11 eV (10% of its mean size), but for one case whose new search missed the lowest heap, by 2.0 eV.", "doubts": ["Some of these results are doubtful; see the notes after them."], "energies_eV": {"heaped less flat, for the whole cluster (positive if flat is lower)": {"r²SCAN+rVV10": 0.21, "RPBE": -0.14, "PBEsol": 0.2}, "binding per atom, against lone adatoms": {"r²SCAN+rVV10": 1.65, "RPBE": 1.8, "PBEsol": 1.89}, "binding of the last atom, against a lone adatom": {"r²SCAN+rVV10": 1.37, "RPBE": 1.59, "PBEsol": 1.58}, "energy per atom over the bulk metal": {"r²SCAN+rVV10": 1.39, "RPBE": 1.36, "PBEsol": 1.41}, "binding per atom, against free atoms": {"r²SCAN+rVV10": 5.37, "RPBE": 5.03, "PBEsol": 6.29}, "binding against two clusters, of 3 and 2 atoms": {"r²SCAN+rVV10": 1.8, "RPBE": 1.84, "PBEsol": 1.89}}, "agreement_on_the_sign": {"heaped less flat, for the whole cluster (positive if flat is lower)": "the methods disagree", "binding per atom, against lone adatoms": "all 3 methods agree"}, "structures_in_r²SCAN+rVV10": {"surface_cell_ang": [[10.07, 0.0], [0.0, 10.07]], "flat": {"shape": "planar", "raised_atoms": 0, "distances_between_neighbours_ang": [2.29, 2.31, 2.5, 2.59, 2.72, 2.73, 2.92], "each_atom's_nearest_in_the_slab_ang": ["Cu 2.60, Cu 2.72, Cu 2.78, Cu 2.91", "Cu 2.57, Cu 2.64", "Cu 2.61, Cu 2.66, Cu 2.68, Cu 2.73", "Cu 2.45, Cu 2.66, Cu 2.74", "Cu 2.68, Cu 2.73, Cu 2.93, Cu 2.99"], "heights_over_the_clean_slab's_highest_atom_but_H_ang": [2.09, 2.16, 1.98, 1.96, 2.17], "largest_move_of_a_slab_atom_but_H_ang": 0.16, "bader_charge_e": 1.7, "atoms'_Hirshfeld_moments_muB": [0.0, 0.0, 0.0, 0.0, 0.0], "moment_of_the_cell_muB": 0.0, "work_function_eV": 3.57, "binding_within_the_cluster_lifted_off_and_frozen_eV": 14.42, "binding_of_that_frozen_cluster_to_the_slab_eV": 12.43, "distance_to_its_periodic_image_ang": 5.6, "atoms_from_its_middle_ang": ["Nb -0.68 -1.79 0.02", "Nb -1.58 0.63 0.09", "Nb 1.62 -1.96 -0.10", "Nb -0.50 2.64 -0.11", "Nb 1.14 0.48 0.09"], "nearest_slab_atoms_ang": ["Cu 0.38 1.72 -2.21", "Cu -2.23 1.84 -2.08", "Cu 0.29 -0.72 -2.14", "Cu 2.86 -0.66 -1.98", "Cu -2.25 -0.78 -2.04", "Cu 0.33 -3.32 -1.98", "Cu 0.38 4.28 -2.02", "Cu 2.89 -3.27 -2.06", "Cu -2.17 -3.27 -2.00", "Cu -2.13 4.30 -1.97", "Cu 2.83 1.79 -2.00"]}, "heaped": {"shape": "three-dimensional", "raised_atoms": 1, "distances_between_neighbours_ang": [2.47, 2.47, 2.6, 2.6, 2.6, 2.6, 2.82, 2.83, 3.2], "each_atom's_nearest_in_the_slab_ang": ["Cu 2.60, Cu 2.67, Cu 2.67, Cu 2.85", "Cu 2.60, Cu 2.74, Cu 2.74, Cu 2.81", "Cu 2.60, Cu 2.74, Cu 2.74, Cu 2.81", "Cu 3.93", "Cu 2.60, Cu 2.67, Cu 2.67, Cu 2.85"], "heights_over_the_clean_slab's_highest_atom_but_H_ang": [2.0, 2.06, 2.06, 3.95, 2.0], "largest_move_of_a_slab_atom_but_H_ang": 0.1, "bader_charge_e": 1.63, "atoms'_Hirshfeld_moments_muB": [0.0, -0.2, 0.2, 0.0, 0.0], "moment_of_the_cell_muB": 0.0, "work_function_eV": 3.39, "binding_within_the_cluster_lifted_off_and_frozen_eV": 15.78, "binding_of_that_frozen_cluster_to_the_slab_eV": 10.86, "distance_to_its_periodic_image_ang": 7.5, "atoms_from_its_middle_ang": ["Nb -1.45 -1.45 -0.41", "Nb -1.13 1.13 -0.35", "Nb 1.13 -1.13 -0.35", "Nb 0.00 0.00 1.53", "Nb 1.45 1.45 -0.41"], "nearest_slab_atoms_ang": ["Cu 0.00 0.00 -2.40", "Cu -2.57 -2.57 -2.47", "Cu 2.57 2.57 -2.47", "Cu -0.03 -2.59 -2.36", "Cu -2.59 -0.03 -2.36", "Cu 0.03 2.59 -2.36", "Cu 2.59 0.03 -2.36", "Cu 2.50 -2.49 -2.40", "Cu -2.49 2.50 -2.40"]}}, "lone_adatom": {"binding_against_the_free_atom_eV": {"r²SCAN+rVV10": 3.72, "RPBE": 3.22, "PBEsol": 4.4}, "in_r²SCAN+rVV10": {"each_atom's_nearest_in_the_slab_ang": ["Cu 2.52, Cu 2.52, Cu 2.52, Cu 2.52"], "heights_over_the_clean_slab's_highest_atom_but_H_ang": [1.75], "largest_move_of_a_slab_atom_but_H_ang": 0.06, "bader_charge_e": 0.66, "atoms'_Hirshfeld_moments_muB": [2.4], "moment_of_the_cell_muB": 3.0, "work_function_eV": 3.89}}, "free_atom's_unpaired_electrons": {"r²SCAN+rVV10": 5.0, "RPBE": 5.0, "PBEsol": 5.0}, "bulk_metal_cohesive_energy_eV": {"r²SCAN+rVV10": 6.76, "RPBE": 6.39, "PBEsol": 7.7}, "clean_slab_in_r²SCAN+rVV10": {"work_function_eV": 4.6}, "other_runs": "Those of the lone adatom, the clean slab and the other references are in this pair's record of two atoms, and each smaller cluster's in its own.", "notes_on_the_results": {"doubts": ["The program questioned the state or energy of the free atom in PBEsol (fractionally_occupied_shell)."]}, "run_times": ["search for a cluster's structures on the learned potential PET-MAD-S v1.6.0 (85 atoms): 299 s on 8 vCPUs (Intel Xeon).", "search for a cluster's structures on the learned potential PET-OMat-S v1.0.0 (85 atoms): 353 s on 8 vCPUs (AMD EPYC).", "r²SCAN+rVV10 points of a first look at a cluster (first steps chosen on PET-MAD-S v1.6.0, corrected to them), in the DFT code, 3 runs (85 atoms): 22 to 24 s each on one H100.", "r²SCAN+rVV10 points of a first look at a cluster (first steps chosen on PET-OMat-S v1.0.0, corrected to them), in the DFT code, 4 runs (85 atoms): 17 to 40 s each on one H100.", "r²SCAN+rVV10 points that relax a cluster (first steps chosen on PET-OMat-S v1.0.0, corrected to them), in the DFT code, 2 runs (85 atoms): 14 to 40 s each on one H100.", "r²SCAN+rVV10 points that relax a cluster, with the search for lower states (first steps chosen on PET-OMat-S v1.0.0, corrected to them), in the DFT code (85 atoms): 74 s on one H100.", "r²SCAN+rVV10 points that relax a cluster, with the search for lower states (first steps chosen on PET-MAD-S v1.6.0, corrected to them), in the DFT code (85 atoms): 98 s on one H100.", "RPBE points that relax a cluster, with the search for lower states (first steps chosen on PET-OMat-S v1.0.0, corrected to them), in the DFT code (85 atoms): 38 s on one H100.", "PBEsol points that relax a cluster, with the search for lower states (first steps chosen on PET-OMat-S v1.0.0, corrected to them), in the DFT code (85 atoms): 36 s on one H100.", "r²SCAN+rVV10 single points of a cluster lifted off its slab, with the search for lower states, in the DFT code, 2 runs (5 atoms): 18 to 19 s each on one H100.", "RPBE points that relax a cluster, with the search for lower states (first steps chosen on PET-MAD-S v1.6.0, corrected to them), in the DFT code (85 atoms): 41 s on one H100.", "PBEsol points that relax a cluster, with the search for lower states (first steps chosen on PET-MAD-S v1.6.0, corrected to them), in the DFT code (85 atoms): 39 s on one H100."]}